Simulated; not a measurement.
{"formula": "Ba4Se3S", "space_group": "R-3m", "property": "lattice thermal conductivity", "of": {"temperature_K": 600}, "method": {"name": "the phonons' Boltzmann equation with three-phonon, four-phonon and isotope scattering, and wave-like tunnelling between branches, on forces from r²SCAN+rVV10", "program": "The DFT code, phono3py 4.13 and FourPhonon 1.3, with our own scripts for the force constants", "known_error": "In our test of r²SCAN near 300 K on 44 crystals that are bonded in three dimensions, it lay typically 13% above single crystals' measured values and 50% above polycrystals', and one in ten was off by a factor of 2."}, "notes": ["Se and S are ordered here on sites with like surroundings, over which a real sample may mix them at random. The conductivity is the ordered model's. Scattering by disorder is left out, so the disordered alloy's may be several times lower, above all where it mixes unlike masses.", "The conductivity is a mean over directions, for the perfect lattice as it is at 0 K, whether or not that survives to this temperature.", "The force constants were fitted to the forces in 108 randomly displaced supercells, with Born charges found by perturbation theory with r²SCAN.", "The strongest bonds set the cubic forces' share, which says little of a loosely held atom.", "The carriers' medians are weighted by the heat that each mode carries, and that of the free path needn't be the product of the other two. These medians follow whichever modes still carry the heat, so more scattering can raise them.", "Branches are counted from the lowest at each wavevector.", "The phonons' mesh has 1,521 wavevectors, and a listed mode's share of the heat is that of all its equivalent wavevectors together. The modes nearest Γ also stand for the longer waves that the mesh misses, so their shares, and those of the lowest frequencies, depend on the mesh. The four-phonon rates are sampled at random, so the lifetime and share of a mode that is scattered mostly that way can be far off.", "Tunnelling between branches is in the conductivity, and is left out of the shares of the heat and of the medians.", "An element's sites are numbered in the order in which the structure lists them.", "Wavevectors q are in the reciprocal axes of the conventional cell.", "The remaining notes are on the crystal's structure and ground state.", "The gap in r²SCAN+rVV10 is typically 20 to 30% too narrow, by our tests."], "values": {"conductivity_W_per_m_K": 2.6, "conductivity_by_axis_W_per_m_K": {"a": 2.6, "b": 2.6, "c": 2.6}, "isotopically_pure_conductivity_W_per_m_K": 2.6, "conductivity_in_100_nm_grains_W_per_m_K": 2.0, "conductivity_by_axis_within_one_100_nm_grain_W_per_m_K": {"a": 2.1, "b": 2.1, "c": 1.9}, "frequency_below_which_heat_is_carried_in_100_nm_grains_cm-1": {"50%": 57, "90%": 94}, "percent_of_heat_by_the_lowest_three_branches_in_100_nm_grains": 52, "lattice_thermal_diffusivity_mm2_per_s": 2.3, "isochoric_heat_capacity_MJ_per_m3_K": 1.17, "heat_carriers": {"median_free_path_nm": 14, "median_speed_km_per_s": 1.8, "median_lifetime_ps": 8.4, "percent_of_heat_capacity_that_carries_half_the_heat": 4.2}, "frequency_below_which_heat_is_carried_cm-1": {"50%": 51, "90%": 90}, "percent_of_heat_by_frequency_cm-1": {"0 to 10": 3, "10 to 20": 12, "20 to 30": 14, "30 to 40": 9, "40 to 50": 12, "50 to 60": 15, "60 to 70": 14, "70 to 80": 7, "80 to 90": 5, "90 to 100": 5, "over 100": 5}, "percent_of_heat_by_branch": {"1": 23, "2": 19, "3": 18, "4": 7, "5": 7, "6": 5, "7 to 24": 20}, "modes_that_carry_the_most_heat": [{"branch": 3, "at": "q = (1/13, 0, 1/3)", "equivalent_wavevectors": 6, "frequency_cm-1": 25, "speed_km_per_s": 3.6, "lifetime_ps": 45, "percent_of_heat": 2.7}, {"branch": 3, "at": "q = (0, 0, 1/3)", "equivalent_wavevectors": 2, "frequency_cm-1": 9, "speed_km_per_s": 3.6, "lifetime_ps": 330, "percent_of_heat": 2.3}, {"branch": 2, "at": "q = (0, 1/13, 2/3)", "equivalent_wavevectors": 6, "frequency_cm-1": 15, "speed_km_per_s": 1.8, "lifetime_ps": 170, "percent_of_heat": 1.9}, {"branch": 1, "at": "q = (0, 1/13, 2/3)", "equivalent_wavevectors": 6, "frequency_cm-1": 15, "speed_km_per_s": 1.8, "lifetime_ps": 170, "percent_of_heat": 1.9}, {"branch": 2, "at": "q = (0, 1/13, 1/3)", "equivalent_wavevectors": 6, "frequency_cm-1": 13, "speed_km_per_s": 2.2, "lifetime_ps": 65, "percent_of_heat": 1.5}, {"branch": 1, "at": "q = (0, 1/13, 1/3)", "equivalent_wavevectors": 6, "frequency_cm-1": 13, "speed_km_per_s": 2.0, "lifetime_ps": 68, "percent_of_heat": 1.2}, {"branch": 1, "at": "q = (1/13, 1/13, 1/3)", "equivalent_wavevectors": 12, "frequency_cm-1": 21, "speed_km_per_s": 2.0, "lifetime_ps": 44, "percent_of_heat": 1.1}, {"branch": 1, "at": "q = (1/13, 1/13, 0)", "equivalent_wavevectors": 6, "frequency_cm-1": 20, "speed_km_per_s": 1.8, "lifetime_ps": 100, "percent_of_heat": 1.0}], "heat_capacity_weighted_anharmonic_linewidth_percent_of_frequency": 3.4, "that_linewidth_without_four_phonon_scattering_percent": 1.8, "cubic_forces_at_classical_thermal_displacements_percent_of_harmonic": 29, "four_phonon_percent_of_heat_carrying_phonons_scattering": 19, "tunnelling_percent_of_conductivity": 7}, "structure": {"cell": {"a": 4.633, "c": 45.418}, "sites": [["Ba", "6c", 0, 0, 0.127], ["Ba", "6c", 0, 0, 0.3757], ["Se", "3a", 0, 0, 0], ["Se", "6c", 0, 0, 0.2487], ["S", "3b", 0, 0, 0.5]], "relaxed_in": "r²SCAN+rVV10", "starting_structure": "a guess, made by putting other elements into another crystal's structure, and relaxing or resizing it with learned potentials"}, "ground_state": {"method": "r²SCAN+rVV10", "program": "dft", "energy_above_hull_meV_per_atom": 3, "magnetic_order": "none"}, "notes_on_the_results": {"notes": ["The conductivity would be 29% higher without four-phonon scattering, and 2% lower in the relaxation-time approximation.", "Our own correction for the longest sound waves, which phono3py's mesh samples poorly, gives 3% of the conductivity.", "The grains' walls are taken to scatter every phonon. The conductivity in grains includes 0.19 W/(m K) of tunnelling, which was calculated again with the walls' scattering added to the modes' widths. The values by axis within one grain include tunnelling.", "Tunnelling isn't calculated again for the mean values without four-phonon scattering and with one isotope of each element, but is held at 0.19 W/(m K).", "By the fitted force constants, the lowest optical mode at Γ is 51 cm⁻¹, moving the atoms mostly perpendicular to c, with 75% of its kinetic energy on Ba (39% on Ba1 and 36% on Ba2) and 25% on Se (25% on Se2); and the lowest mode of the waves that double the cell, at q = (0, 0, 3/2), is 27 cm⁻¹, moving the atoms mostly perpendicular to c, with 66% of its kinetic energy on Ba (56% on Ba2) and 34% on Se (17% on Se1 and 17% on Se2). Under 40 cm⁻¹ the fit can be off by tens of cm⁻¹, and can hide a weak instability. A mode can be low because its atoms are heavy, so these shares needn't show which atom is held most loosely.", "A separate calculation of its harmonic spectrum, by frozen waves, found no imaginary mode at its own wavevectors."]}, "run_times": {"this_property": ["Drawing of randomly displaced supercells: 1 s on 4 vCPUs (AMD EPYC).", "r²SCAN+rVV10 single point, 92 runs: from 7 s (40 atoms, 4 k-points) to 27 s (40 atoms, 20 k-points) on 16 vCPUs (AMD EPYC), summing to 19 min.", "r²SCAN+rVV10 single point, 20 runs: from 15 s to 24 s (both of those: 24 atoms, 8 k-points) on 4 vCPUs (AMD EPYC), summing to 6.3 min.", "r²SCAN DFPT permittivity and Born charges with their ground state (8 atoms, 64 k-points, further k-points of its own for the field's response): 22 s on 16 vCPUs (AMD EPYC).", "phono3py and FourPhonon, phonon Boltzmann transport with three-phonon scattering and randomly sampled four-phonon processes, after a fit of force constants to given forces (8 atoms, 1,521 three-phonon q-points): 3.1 min on 16 vCPUs (AMD EPYC).", "Together these used 6.5 vCPU-hours."]}}